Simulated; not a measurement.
{"subject": "Diffusion of the Si vacancy along the coincidence interface of Si-terminated NiSi2(111) with Ta-terminated WC-type TaN(0001)", "series": ["Vacancies, alone or with a guest, diffusing along the coincidence interface of Si-terminated NiSi2(111) with Ta-terminated WC-type TaN(0001), in which the moving element changes", "Diffusion of the Si vacancy along interfaces of NiSi2 (fluorite), in which the liner or cap changes"], "method": "Plane-wave PAW r²SCAN, at a cutoff of 510 eV, with no spin–orbit coupling, zero-point energy, tunnelling or entropy. The periodic cell has 189 sites and one defect, 10.1 Å from its images. Its size is fixed, as are the atoms at its second interface, 16.1 Å away through the NiSi2 and 10.9 Å on the other side. The perfect crystal's cell has 96 sites, and meshes that are about as dense. A learned potential proposed the defect's forms and the hops between them, some of several atoms at once, from 4.5 Å into the NiSi2, where heights are negative, to 1.0 Å beyond the interface. An optimiser of ours then relaxed on r²SCAN's forces the forms that might be lowest, and the forms and saddles of the lowest routes, aiming at 0.03 eV/Å, on 4 k-points and with a Gaussian smearing of 0.25 eV. Those runs had no spin. Hops in which atoms pass from site to site in a ring round the cell, or that take an antisite about half its width from the rest of the defect, were left out. Each relaxed hop was traced from end to end, in steps that move no atom by more than about 1 Å, so a short one may have no points but its ends and its top. No frequencies were calculated. Each energy is a single point on 24 k-points, with a search for lower electronic states, extrapolated from a smearing of 0.15 eV. There the program solves a few k-points and interpolates to the rest, and the search's trials take a coarser mesh. The other methods are such single points on r²SCAN's deciding structures, on 24 k-points, scaled to their own volume of NiSi2: PBEsol (480 eV, lengths × 1.0007) and RPBE (480 eV, lengths × 1.0174). Lengths, charges and moments are r²SCAN's. A route is a chain of hops that carries the defect on without end, at least partly along the named direction, and its migration barrier is its highest point over that defect's lowest form. Either element could hop into the vacancy, making antisites near it (up to three in the search's starts), so the defect is any such group that lacks one Si atom, and it travels whole. Routes that need a second vacancy are left out. The clean interface has the crystal's composition, and a strongly bound defect may mean that a real one doesn't. Each migration barrier counts from the lowest state in its own cell, so where the interface binds the mover it can have a higher one than the crystal and still carry more.", "known_errors": "In random cases without a gap, a second search, twice as hard and on another potential, changed the easiest direction's value by 0.03 eV on average (2% of the mean value), and by over 0.1 eV in 4 of 32, and the other direction's by 0.02 eV on average (1% of the mean value), and by over 0.1 eV in 3 of 32. In tests, mostly of metals' grain boundaries, a new search in a cell of about twice the area changed the easiest direction's value by 0.15 eV on average (8% of the mean value), and by over 0.1 eV in 7 of 12, and the other direction's by 0.13 eV on average (6% of the mean value), and by over 0.1 eV in 3 of 11. One ordered boundary or interface at 0 K isn't a real one, which is more disordered and has many routes. ", "lab_check": "This sort missed its lab check, of activation energies along wires' interfaces. Differences between liners or caps were off by 0.39 eV, or 128% of their measured size. Real liners and caps are often amorphous, and ours are crystals.", "clean_interface": {"method": "r²SCAN", "surface_cells_of_wire_and_partner": [7, 12], "angle_between_their_shortest_lattice_vectors_deg": 10.9, "wire_strain_percent": 0, "partner_principal_strains_percent": [-1.0, -1.0], "wire_thickness_A": 16.1, "partner_thickness_A": 10.9, "wire_atoms_in_a_full_layer": 21, "wire_atoms_added_at_the_interface": 0, "wires_outer_layers": [{"atoms": 21, "spacing_from_the_partners_first_layer_A": 2.84}], "pairs_across_the_interface": {"Ni-N": {"shortest_A": 4.12}, "Ni-Ta": {"shortest_A": 3.01, "within_3.53_A": {"pairs_per_nm2": 13.7, "mean_A": 3.1}}, "Si-N": {"shortest_A": 3.57}, "Si-Ta": {"shortest_A": 2.47, "within_3.37_A": {"pairs_per_nm2": 30.7, "mean_A": 2.84}}}, "a_layer_of_the_wire": "It has 3 planes, over which its values are means. The outermost plane is 2.12 Å from the partner's first layer.", "work_of_separation_J_m2": 3.55, "work_of_adhesion_against_a_perfect_face_J_m2": 3.55, "work_of_parting_one_layer_within_the_wire_J_m2": 2.13, "found_by": "learned potentials' searches over translations and the number of the wire's formula units, with the lowest forms relaxed in r²SCAN. The orientation and termination were chosen, and the interface was kept sharp."}, "in_the_perfect_crystal": [{"defect": "the Si vacancy", "searched": {"PET-MAD": {"starts": 70, "forms": 37, "paths": 24}, "r²SCAN": {"forms": 8, "paths": 1, "further_tops_looked_at": 1}}, "forms": [{"form": "A", "emptiest_Si_site_before_it_was_emptied": {"neighbours_A": {"Ni": [2.33, 2.33, 2.33, 2.33], "Si": [2.69, 2.69, 2.69, 2.69, 2.69, 2.69]}, "next_atom_beyond_those_A": 3.81, "Voronoi_volume_A3": 14.0}, "nearest_atom_to_that_site_now_A": 2.43, "over_the_lowest_form_eV": {"r²SCAN": 0.0}}, {"form": "B", "antisites": ["Ni on Si, 2.3 Å from the empty site"], "element_of_the_empty_site": "Ni", "emptiest_Ni_site_before_it_was_emptied": {"neighbours_A": {"Si": [2.33, 2.33, 2.33, 2.33, 2.33, 2.33, 2.33, 2.33]}, "next_atom_beyond_those_A": 3.81, "Voronoi_volume_A3": 11.0}, "nearest_atom_to_that_site_now_A": 2.1, "over_the_lowest_form_eV": {"r²SCAN": 0.95}}, {"form": "C", "antisites": ["Ni on Si, 4.7 Å from the empty site", "Si on Ni, 2.3 Å from the empty site"], "element_of_the_empty_site": "Si", "emptiest_Si_site_before_it_was_emptied": {"neighbours_A": {"Ni": [2.33, 2.33, 2.33, 2.33], "Si": [2.69, 2.69, 2.69, 2.69, 2.69, 2.69]}, "next_atom_beyond_those_A": 3.81, "Voronoi_volume_A3": 14.0}, "nearest_atom_to_that_site_now_A": 2.1, "over_the_lowest_form_eV": {"r²SCAN": 1.11}}, {"form": "D", "antisites": ["Ni on Si, 3.8 Å from the empty site", "Si on Ni, 2.3 Å from the empty site"], "element_of_the_empty_site": "Si", "emptiest_Si_site_before_it_was_emptied": {"neighbours_A": {"Ni": [2.33, 2.33, 2.33, 2.33], "Si": [2.69, 2.69, 2.69, 2.69, 2.69, 2.69]}, "next_atom_beyond_those_A": 3.81, "Voronoi_volume_A3": 14.0}, "nearest_atom_to_that_site_now_A": 2.18, "over_the_lowest_form_eV": {"r²SCAN": 1.43}}, {"form": "E", "antisites": ["Ni on Si, 4.5 Å from the empty site"], "element_of_the_empty_site": "Ni", "emptiest_Ni_site_before_it_was_emptied": {"neighbours_A": {"Si": [2.33, 2.33, 2.33, 2.33, 2.33, 2.33, 2.33, 2.33]}, "next_atom_beyond_those_A": 3.81, "Voronoi_volume_A3": 11.0}, "nearest_atom_to_that_site_now_A": 2.18, "over_the_lowest_form_eV": {"r²SCAN": 1.55}}, {"form": "F", "antisites": ["Ni on Si, 2.7 Å from the empty site", "Si on Ni, 2.3 Å from the empty site"], "element_of_the_empty_site": "Si", "emptiest_Si_site_before_it_was_emptied": {"neighbours_A": {"Ni": [2.33, 2.33, 2.33, 2.33], "Si": [2.69, 2.69, 2.69, 2.69, 2.69, 2.69]}, "next_atom_beyond_those_A": 3.81, "Voronoi_volume_A3": 14.0}, "nearest_atom_to_that_site_now_A": 1.91, "over_the_lowest_form_eV": {"r²SCAN": 1.82}}, {"form": "G", "antisites": ["Ni on Si, 4.7 Å from the empty site", "Si on Ni, 2.3 Å from the empty site"], "element_of_the_empty_site": "Si", "emptiest_Si_site_before_it_was_emptied": {"neighbours_A": {"Ni": [2.33, 2.33, 2.33, 2.33], "Si": [2.69, 2.69, 2.69, 2.69, 2.69, 2.69]}, "next_atom_beyond_those_A": 3.81, "Voronoi_volume_A3": 14.0}, "nearest_atom_to_that_site_now_A": 2.2, "over_the_lowest_form_eV": {"r²SCAN": 1.86}}, {"form": "H", "antisites": ["Ni on Si, 4.7 Å from the empty site", "Si on Ni, 4.5 Å from the empty site"], "element_of_the_empty_site": "Si", "emptiest_Si_site_before_it_was_emptied": {"neighbours_A": {"Ni": [2.33, 2.33, 2.33, 2.33], "Si": [2.69, 2.69, 2.69, 2.69, 2.69, 2.69]}, "next_atom_beyond_those_A": 3.81, "Voronoi_volume_A3": 14.0}, "nearest_atom_to_that_site_now_A": 2.42, "over_the_lowest_form_eV": {"r²SCAN": 1.96}}], "main_hops": [{"hop": 1, "between_forms": ["A", "A"], "atoms_that_move_A": [["Si", 2.5]], "Si_at_the_top": {"neighbours_A": {"Ni": [2.12, 2.12]}, "next_atom_beyond_those_A": 2.82, "Voronoi_volume_A3": 17.5, "Bader_charge_e": 0.7}, "top_over_its_two_ends_eV": {"r²SCAN": [1.38, 1.38]}, "top_over_the_lowest_form_eV": {"r²SCAN": 1.38}}], "lowest_route_in_any_direction": {"hops_in_a_repeat": 2, "repeat_A": 3.8, "highest_hop": 1, "migration_barrier_eV": {"r²SCAN": 1.38, "PBEsol": 1.25, "RPBE": 1.2}}}], "at_the_interface": [{"defect": "the Si vacancy", "searched": {"PET-MAD": {"starts": 795, "forms": 295, "paths": 1016}, "r²SCAN": {"forms": 18, "paths": 9, "further_tops_looked_at": 11}}, "forms": [{"form": "A", "emptiest_Si_site_before_it_was_emptied": {"height_A": -2.72, "neighbours_A": {"Ni": [2.26, 2.3, 2.3, 2.42], "Si": [2.48, 2.57, 2.69, 2.72, 2.74, 2.75]}, "next_atom_beyond_those_A": 3.71, "Voronoi_volume_A3": 13.6}, "nearest_atom_to_that_site_now_A": 1.64, "host_atoms_well_off_their_sites": 1, "over_the_lowest_form_eV": {"r²SCAN": 0.0}}, {"form": "B", "antisites": ["Ni on Si, 2.3 Å from the empty site"], "element_of_the_empty_site": "Ni", "emptiest_Ni_site_before_it_was_emptied": {"height_A": -2.09, "neighbours_A": {"Si": [2.19, 2.22, 2.26, 2.3, 2.31, 2.32, 2.33]}, "next_atom_beyond_those_A": 3.08, "Voronoi_volume_A3": 11.1}, "nearest_atom_to_that_site_now_A": 1.68, "over_the_lowest_form_eV": {"r²SCAN": 0.25}}, {"form": "C", "emptiest_Si_site_before_it_was_emptied": {"height_A": -4.02, "neighbours_A": {"Ni": [2.34, 2.34, 2.34, 2.44], "Si": [2.62, 2.62, 2.62, 2.79, 2.79, 2.79]}, "next_atom_beyond_those_A": 3.75, "Voronoi_volume_A3": 14.3}, "nearest_atom_to_that_site_now_A": 2.44, "over_the_lowest_form_eV": {"r²SCAN": 0.26}}, {"form": "D", "antisites": ["Ni on Si, 2.3 Å from the empty site"], "element_of_the_empty_site": "Ni", "emptiest_Ni_site_before_it_was_emptied": {"height_A": -2.09, "neighbours_A": {"Si": [2.19, 2.22, 2.26, 2.3, 2.31, 2.32, 2.33]}, "next_atom_beyond_those_A": 3.08, "Voronoi_volume_A3": 11.1}, "nearest_atom_to_that_site_now_A": 1.75, "over_the_lowest_form_eV": {"r²SCAN": 0.41}}, {"form": "E", "emptiest_Si_site_before_it_was_emptied": {"height_A": -2.56, "neighbours_A": {"Ni": [2.3, 2.33, 2.37, 2.39], "Si": [2.57, 2.62, 2.66, 2.71, 2.82, 2.82]}, "next_atom_beyond_those_A": 3.68, "Voronoi_volume_A3": 14.0}, "nearest_atom_to_that_site_now_A": 2.42, "over_the_lowest_form_eV": {"r²SCAN": 0.44}}, {"form": "F", "emptiest_Si_site_before_it_was_emptied": {"height_A": -4.31, "neighbours_A": {"Ni": [2.22, 2.32, 2.33, 2.35], "Si": [2.6, 2.64, 2.65, 2.72, 2.74, 2.82]}, "next_atom_beyond_those_A": 3.7, "Voronoi_volume_A3": 13.8}, "nearest_atom_to_that_site_now_A": 2.16, "over_the_lowest_form_eV": {"r²SCAN": 0.48}}, {"form": "G", "emptiest_Si_site_before_it_was_emptied": {"height_A": -4.03, "neighbours_A": {"Ni": [2.33, 2.38, 2.4, 2.42], "Si": [2.57, 2.66, 2.69, 2.8, 2.84]}, "next_atom_beyond_those_A": 3.67, "Voronoi_volume_A3": 15.6}, "nearest_atom_to_that_site_now_A": 2.4, "over_the_lowest_form_eV": {"r²SCAN": 0.49}}, {"form": "H", "emptiest_Si_site_before_it_was_emptied": {"height_A": -2.72, "neighbours_A": {"Ni": [2.26, 2.3, 2.3, 2.42], "Si": [2.48, 2.57, 2.69, 2.72, 2.74, 2.75]}, "next_atom_beyond_those_A": 3.71, "Voronoi_volume_A3": 13.6}, "nearest_atom_to_that_site_now_A": 1.75, "host_atoms_well_off_their_sites": 5, "over_the_lowest_form_eV": {"r²SCAN": 0.56}}, {"form": "I", "antisites": ["Ni on Si, 2.3 Å from the empty site", "Ni on Si, 2.3 Å from the empty site", "Si on Ni, 3.9 Å from the empty site"], "element_of_the_empty_site": "Ni", "emptiest_Ni_site_before_it_was_emptied": {"height_A": -2.09, "neighbours_A": {"Si": [2.19, 2.22, 2.26, 2.3, 2.31, 2.32, 2.33]}, "next_atom_beyond_those_A": 3.08, "Voronoi_volume_A3": 11.1}, "nearest_atom_to_that_site_now_A": 1.7, "over_the_lowest_form_eV": {"r²SCAN": 0.62}}, {"form": "J", "emptiest_Si_site_before_it_was_emptied": {"height_A": -4.31, "neighbours_A": {"Ni": [2.22, 2.32, 2.33, 2.35], "Si": [2.6, 2.64, 2.65, 2.72, 2.74, 2.82]}, "next_atom_beyond_those_A": 3.7, "Voronoi_volume_A3": 13.8}, "nearest_atom_to_that_site_now_A": 2.08, "host_atoms_well_off_their_sites": 2, "over_the_lowest_form_eV": {"r²SCAN": 0.85}}], "main_hops": [{"hop": 1, "between_forms": ["J", "A"], "atoms_that_move_A": [["Si", 2.4], ["Si", 1.55], ["Si", 0.97]], "Si_at_the_top": {"height_A": -3.11, "neighbours_A": {"Ni": [2.21, 2.28, 2.43], "Si": [2.57, 2.66, 2.72, 2.76]}, "next_atom_beyond_those_A": 2.99, "Voronoi_volume_A3": 16.2, "Bader_charge_e": 0.42}, "top": "A saddle that converged only to 0.17 eV/Å.", "top_over_its_two_ends_eV": {"r²SCAN": [0.27, 1.13]}, "top_over_the_lowest_form_eV": {"r²SCAN": 1.13}}, {"hop": 2, "between_forms": ["A", "G"], "atoms_that_move_A": [["Si", 2.33], ["Si", 1.37]], "Si_at_the_top": {"height_A": -3.12, "neighbours_A": {"Ni": [2.26, 2.29], "Si": [2.49]}, "next_atom_beyond_those_A": 2.81, "Voronoi_volume_A3": 18.8, "Bader_charge_e": 0.37}, "top_over_its_two_ends_eV": {"r²SCAN": [1.23, 0.74]}, "top_over_the_lowest_form_eV": {"r²SCAN": 1.23}}, {"hop": 3, "between_forms": ["J", "F"], "atoms_that_move_A": [["Si", 1.57], ["Ni", 0.91]], "Si_at_the_top": {"height_A": -1.83, "neighbours_A": {"Ni": [2.21, 2.29, 2.3], "Si": [2.45, 2.6, 2.72]}, "next_atom_beyond_those_A": 2.97, "Voronoi_volume_A3": 15.2, "Bader_charge_e": 0.41}, "top_over_its_two_ends_eV": {"r²SCAN": [0.46, 0.83]}, "top_over_the_lowest_form_eV": {"r²SCAN": 1.31}}, {"hop": 4, "between_forms": ["E", "G"], "atoms_that_move_A": [["Si", 2.46]], "Si_at_the_top": {"height_A": -3.2, "neighbours_A": {"Ni": [2.21, 2.22]}, "next_atom_beyond_those_A": 2.68, "Voronoi_volume_A3": 18.6, "Bader_charge_e": 0.44}, "top_over_its_two_ends_eV": {"r²SCAN": [0.89, 0.84]}, "top_over_the_lowest_form_eV": {"r²SCAN": 1.33}}], "lowest_route_along_[-101]": {"hops_in_a_repeat": 7, "repeat_A": {"[-101]": 7.62, "[1-21]": 6.6}, "highest_hop": 4, "migration_barrier_eV": {"r²SCAN": 1.33, "PBEsol": 1.19, "RPBE": 1.11}}, "lowest_route_along_[1-21]": {"hops_in_a_repeat": 7, "repeat_A": {"[-101]": 7.62, "[1-21]": 6.6}, "highest_hop": 4, "migration_barrier_eV": {"r²SCAN": 1.33, "PBEsol": 1.19, "RPBE": 1.11}}}], "result": {"in the perfect crystal": {"migration_barrier_eV": {"r²SCAN": 1.38, "PBEsol": 1.25, "RPBE": 1.2}}, "along [-101]": {"migration_barrier_eV": {"r²SCAN": 1.33, "PBEsol": 1.19, "RPBE": 1.11}}, "along [1-21]": {"migration_barrier_eV": {"r²SCAN": 1.33, "PBEsol": 1.19, "RPBE": 1.11}}, "segregation_energy_eV_negative_if_bound": {"r²SCAN": 0.18, "PBEsol": 0.04, "RPBE": -0.02}, "easiest_top_over_the_lowest_state_in_the_perfect_crystal_eV": {"r²SCAN": 1.51, "PBEsol": 1.23, "RPBE": 1.09}, "easiest_direction_less_the_perfect_crystal_eV": {"r²SCAN": -0.05, "PBEsol": -0.06, "RPBE": -0.09}, "agreement": "In PBEsol and RPBE the migration barrier is lower along the interface. In r²SCAN the difference is within 0.05 eV of zero. They span 0.04 eV, or 44% of the largest.", "with_the_segregation_energy_counted": {"about": "That difference plus the segregation energy is the change in the activation energy of the flux that this defect carries, while it's dilute and in equilibrium with the perfect crystal. A strongly bound one soon fills its sites, and then gains less. Another defect may carry more.", "easiest_direction_less_the_perfect_crystal_eV": {"r²SCAN": 0.13, "PBEsol": -0.02, "RPBE": -0.11}, "agreement": "The methods disagree on the sign. In RPBE that flux has a lower activation energy along the interface. In r²SCAN that flux has a higher activation energy along the interface. In PBEsol the difference is within 0.05 eV of zero. They span 0.24 eV, or 185% of the largest."}, "log10_rates": {"about": "The common logarithm of (kT/h) exp(−E/kT), per second, with that migration barrier as E. The prefactor is assumed, and entropies and correlation are left out, so it may be off by a few powers of ten. It's for a defect that is already there.", "at_100_C": {"easiest direction": {"r²SCAN": -5.1, "PBEsol": -3.2, "RPBE": -2.1, "spread": 3.0}, "perfect crystal": {"r²SCAN": -5.7, "PBEsol": -4.0, "RPBE": -3.3, "spread": 2.4}}, "at_400_C": {"easiest direction": {"r²SCAN": 3.2, "PBEsol": 4.2, "RPBE": 4.8, "spread": 1.6}, "perfect crystal": {"r²SCAN": 2.8, "PBEsol": 3.8, "RPBE": 4.2, "spread": 1.4}}}}, "structures": {"of": "the Si vacancy, at the interface, relaxed in r²SCAN", "cell_A": [[9.52, 3.2978, 0.0], [-7.616, 6.5957, 0.0], [0.0, 0.0, 26.9676]], "interface_at_z_A": 13.48, "symbols": "Ni Ni Ni Ni Ni Ni Ni N N N N N N N N N N N N Ta Ta Ta Ta Ta Ta Ta Ta Ta Ta Ta Ta Si Si Si Si Si Si Si Si Si Si Si Si Si Si Ni Ni Ni Ni Ni Ni Ni Ni Ni Ni Ni Ni Ni Ni Ni Ni Ni Ni Ni Ni Ni Ni Ni Ni Ni Ni Ni Ni Ta Ta Ta Ta Ta Ta Ta Ta Ta Ta Ta Ta N N N N N N N N N N N N Ta Ta Ta Ta Ta Ta Ta Ta Ta Ta Ta Ta N N N N N N N N N N N N Ta Ta Ta Ta Ta Ta Ta Ta Ta Ta Ta Ta Si Si Si Si Si Si Si Si Si Si Si Si Si Si Si Si Si Si Si Si Si Si Si Si Si Si Si Si Si Si Si Si Si Si Si Si Si Si Si Si Si Si Si Si Si Si Si Si Si Si Si Si Si Si Si", "lowest_form_A": [[0.0, 8.83, 26.05], [5.7, 5.43, 26.37], [-5.74, 5.48, 26.05], [0.04, 2.18, 26.05], [-1.9, 5.5, 25.77], [3.76, 2.24, 26.37], [1.97, 5.52, 26.37], [3.81, 4.4, 21.87], [0.02, 7.69, 21.76], [0.96, 4.91, 21.77], [1.92, 2.19, 21.81], [4.79, 1.67, 21.77], [-1.9, 5.5, 21.66], [-0.96, 2.73, 21.76], [-4.76, 6.06, 21.76], [5.68, 6.61, 21.77], [6.66, 3.87, 21.81], [-7.61, 6.6, 21.84], [2.84, 7.13, 21.81], [5.39, 5.03, 23.35], [1.53, 8.22, 23.31], [2.47, 5.45, 23.35], [3.57, 2.71, 23.35], [6.4, 2.23, 23.23], [-0.36, 5.99, 23.13], [0.64, 3.23, 23.23], [-3.1, 6.58, 23.13], [-2.24, 3.91, 23.13], [-1.26, 1.16, 23.31], [-5.98, 7.11, 23.31], [4.39, 7.72, 23.23], [-7.61, 6.6, 25.38], [-1.95, 3.1, 25.42], [-3.95, 6.74, 25.42], [2.03, 3.43, 25.39], [0.2, 6.65, 25.42], [5.54, 3.34, 25.39], [3.86, 6.42, 25.39], [7.63, 4.37, 26.93], [-3.8, 4.42, 26.81], [1.88, 1.1, 26.93], [-0.02, 4.39, 26.81], [-1.89, 7.68, 26.81], [3.81, 4.4, 0.14], [1.92, 7.72, 26.93], [1.86, 7.75, 2.32], [7.61, 4.4, 2.31], [-3.84, 4.47, 2.25], [1.83, 1.1, 2.32], [-0.08, 4.41, 2.26], [-1.9, 7.69, 2.25], [3.77, 4.42, 2.47], [3.73, 6.66, 5.43], [-7.72, 6.64, 5.49], [-2.03, 3.35, 5.41], [-3.87, 6.69, 5.41], [1.79, 3.34, 5.44], [-0.06, 6.62, 5.44], [5.64, 3.33, 5.41], [5.56, 5.54, 8.56], [-5.78, 5.57, 8.46], [-0.15, 2.3, 8.49], [-2.03, 5.57, 8.52], [3.69, 2.31, 8.58], [1.82, 5.55, 8.59], [-0.19, 8.86, 8.55], [7.37, 4.43, 11.72], [-4.11, 4.41, 11.75], [1.64, 1.17, 11.5], [-0.02, 4.64, 12.08], [-2.21, 7.76, 11.9], [3.63, 4.5, 11.85], [1.72, 7.86, 11.39], [5.43, 4.94, 14.48], [1.63, 8.18, 14.43], [2.56, 5.43, 14.53], [3.54, 2.77, 14.5], [-1.24, 8.75, 14.54], [-0.3, 5.96, 14.62], [0.61, 3.29, 14.63], [-3.12, 6.63, 14.61], [-2.22, 3.82, 14.47], [8.25, 4.37, 14.53], [1.62, 0.58, 14.46], [-5.0, 4.42, 14.54], [3.83, 4.39, 15.99], [0.04, 7.67, 16.0], [0.98, 4.94, 16.06], [1.94, 2.2, 15.99], [4.8, 1.66, 16.02], [-1.9, 5.46, 16.02], [-0.96, 2.72, 16.02], [-4.75, 6.07, 15.99], [5.74, 6.59, 15.99], [6.66, 3.83, 15.99], [-7.59, 6.58, 15.95], [2.9, 7.12, 15.95], [5.41, 4.94, 17.43], [1.61, 8.24, 17.42], [2.56, 5.49, 17.45], [3.51, 2.75, 17.44], [-1.25, 8.79, 17.44], [-0.3, 6.04, 17.46], [0.65, 3.28, 17.46], [-3.16, 6.59, 17.45], [-2.21, 3.83, 17.43], [8.26, 4.38, 17.44], [1.6, 0.54, 17.43], [-5.06, 4.39, 17.43], [3.82, 4.39, 18.9], [0.02, 7.7, 18.88], [0.98, 4.93, 18.9], [1.92, 2.19, 18.9], [4.77, 1.66, 18.89], [-1.9, 5.49, 18.87], [-0.94, 2.73, 18.89], [-4.76, 6.04, 18.88], [5.71, 6.58, 18.88], [6.68, 3.85, 18.9], [-7.6, 6.59, 18.89], [2.86, 7.14, 18.89], [5.39, 4.94, 20.37], [1.6, 8.24, 20.36], [2.55, 5.49, 20.38], [3.5, 2.75, 20.37], [6.36, 2.21, 20.34], [-0.3, 6.04, 20.31], [0.65, 3.28, 20.35], [-3.17, 6.6, 20.31], [-2.22, 3.84, 20.31], [8.26, 4.39, 20.36], [1.59, 0.55, 20.36], [4.44, 7.69, 20.34], [-5.75, 5.52, 1.45], [-0.03, 2.22, 1.45], [-1.93, 5.52, 1.31], [3.76, 2.24, 1.64], [1.89, 5.51, 1.64], [-0.03, 8.81, 1.45], [5.66, 5.5, 1.64], [-7.67, 6.62, 3.14], [-1.97, 3.32, 3.07], [-3.84, 6.64, 3.07], [1.83, 3.32, 3.1], [-0.03, 6.61, 3.09], [5.69, 3.3, 3.09], [3.77, 6.65, 3.1], [-3.89, 4.48, 4.62], [1.8, 1.14, 4.67], [-0.11, 4.43, 4.63], [-1.94, 7.72, 4.62], [3.72, 4.44, 4.74], [1.82, 7.75, 4.66], [7.55, 4.44, 4.65], [-5.77, 5.56, 6.18], [-0.12, 2.27, 6.23], [-1.99, 5.55, 6.23], [3.72, 2.28, 6.25], [1.83, 5.53, 6.26], [-0.11, 8.82, 6.25], [5.61, 5.53, 6.24], [-2.05, 3.38, 7.81], [-3.9, 6.69, 7.78], [1.74, 3.38, 7.82], [-0.12, 6.62, 7.83], [5.59, 3.36, 7.78], [3.72, 6.66, 7.78], [-7.76, 6.69, 7.82], [-3.86, 4.47, 9.45], [1.71, 1.19, 9.27], [-0.21, 4.44, 9.59], [-2.08, 7.67, 9.48], [3.69, 4.48, 9.46], [1.78, 7.8, 9.18], [7.52, 4.55, 9.43], [-2.13, 5.46, 12.39], [3.6, 2.25, 10.9], [1.73, 5.58, 10.93], [-0.27, 8.9, 10.85], [5.56, 5.59, 10.94], [-5.87, 5.58, 10.74], [-0.4, 2.4, 12.34], [-4.33, 6.61, 12.41], [1.86, 3.25, 12.42], [-0.04, 7.02, 12.41], [5.51, 3.35, 12.4], [3.44, 6.77, 12.42], [-7.74, 6.57, 12.39]], "top_of_the_easiest_route_A": [[0.0, 8.83, 26.05], [5.7, 5.43, 26.37], [-5.74, 5.48, 26.05], [0.04, 2.18, 26.05], [-1.9, 5.5, 25.77], [3.76, 2.24, 26.37], [1.97, 5.52, 26.37], [3.81, 4.4, 21.87], [0.02, 7.69, 21.76], [0.96, 4.91, 21.77], [1.92, 2.19, 21.81], [4.79, 1.67, 21.77], [-1.9, 5.5, 21.66], [-0.96, 2.73, 21.76], [-4.76, 6.06, 21.76], [5.68, 6.61, 21.77], [6.66, 3.87, 21.81], [-7.61, 6.6, 21.84], [2.84, 7.13, 21.81], [5.39, 5.03, 23.35], [1.53, 8.22, 23.31], [2.47, 5.45, 23.35], [3.57, 2.71, 23.35], [6.4, 2.23, 23.23], [-0.36, 5.99, 23.13], [0.64, 3.23, 23.23], [-3.1, 6.58, 23.13], [-2.24, 3.91, 23.13], [-1.26, 1.16, 23.31], [-5.98, 7.11, 23.31], [4.39, 7.72, 23.23], [-7.61, 6.6, 25.38], [-1.95, 3.1, 25.42], [-3.95, 6.74, 25.42], [2.03, 3.43, 25.39], [0.2, 6.65, 25.42], [5.54, 3.34, 25.39], [3.86, 6.42, 25.39], [7.63, 4.37, 26.93], [-3.8, 4.42, 26.81], [1.88, 1.1, 26.93], [-0.02, 4.39, 26.81], [-1.89, 7.68, 26.81], [3.81, 4.4, 0.14], [1.92, 7.72, 26.93], [1.9, 7.74, 2.32], [7.65, 4.38, 2.3], [-3.81, 4.45, 2.24], [1.87, 1.08, 2.31], [-0.06, 4.38, 2.24], [-1.87, 7.67, 2.25], [3.8, 4.4, 2.46], [3.8, 6.61, 5.41], [-7.62, 6.6, 5.47], [-1.97, 3.3, 5.4], [-3.79, 6.63, 5.38], [1.86, 3.31, 5.39], [0.01, 6.56, 5.42], [5.72, 3.29, 5.38], [5.64, 5.48, 8.57], [-5.65, 5.48, 8.46], [-0.04, 2.29, 8.46], [-1.95, 5.45, 8.51], [3.73, 2.29, 8.46], [1.93, 5.5, 8.57], [-0.01, 8.82, 8.44], [7.68, 4.31, 11.42], [-3.84, 4.26, 11.88], [1.83, 1.01, 11.38], [0.1, 4.42, 11.84], [-2.01, 7.74, 12.21], [3.82, 4.47, 12.0], [1.89, 7.78, 11.39], [5.37, 4.97, 14.54], [1.63, 8.19, 14.43], [2.54, 5.45, 14.54], [3.54, 2.76, 14.46], [-1.23, 8.76, 14.6], [-0.3, 5.99, 14.61], [0.6, 3.31, 14.56], [-3.12, 6.61, 14.63], [-2.28, 3.85, 14.64], [8.21, 4.39, 14.45], [1.62, 0.59, 14.43], [-5.04, 4.43, 14.59], [3.82, 4.39, 15.99], [0.04, 7.68, 16.02], [0.97, 4.92, 16.04], [1.92, 2.22, 15.95], [4.78, 1.66, 16.03], [-1.9, 5.49, 16.07], [-0.97, 2.72, 16.02], [-4.76, 6.08, 16.02], [5.69, 6.59, 16.06], [6.65, 3.85, 15.98], [-7.61, 6.59, 15.91], [2.88, 7.13, 15.98], [5.4, 4.94, 17.46], [1.6, 8.24, 17.42], [2.55, 5.49, 17.45], [3.5, 2.75, 17.44], [-1.26, 8.8, 17.45], [-0.3, 6.04, 17.46], [0.64, 3.28, 17.44], [-3.17, 6.6, 17.46], [-2.22, 3.84, 17.47], [8.26, 4.39, 17.42], [1.59, 0.55, 17.42], [-5.08, 4.4, 17.46], [3.81, 4.39, 18.91], [0.02, 7.7, 18.89], [0.97, 4.93, 18.9], [1.91, 2.19, 18.89], [4.76, 1.66, 18.89], [-1.9, 5.5, 18.89], [-0.94, 2.73, 18.89], [-4.77, 6.05, 18.89], [5.7, 6.59, 18.9], [6.67, 3.85, 18.9], [-7.61, 6.59, 18.88], [2.85, 7.14, 18.9], [5.39, 4.94, 20.38], [1.6, 8.24, 20.36], [2.54, 5.49, 20.38], [3.5, 2.75, 20.37], [6.36, 2.21, 20.35], [-0.3, 6.04, 20.31], [0.64, 3.28, 20.34], [-3.18, 6.61, 20.31], [-2.23, 3.84, 20.32], [8.25, 4.39, 20.36], [1.59, 0.55, 20.36], [4.43, 7.7, 20.35], [-5.72, 5.5, 1.45], [-0.0, 2.2, 1.44], [-1.91, 5.5, 1.3], [3.8, 2.22, 1.63], [1.91, 5.5, 1.63], [0.0, 8.8, 1.44], [5.69, 5.48, 1.63], [-7.62, 6.6, 3.13], [-1.94, 3.3, 3.06], [-3.8, 6.62, 3.06], [1.86, 3.3, 3.08], [0.0, 6.58, 3.08], [5.73, 3.28, 3.07], [3.81, 6.63, 3.09], [-3.82, 4.44, 4.61], [1.89, 1.1, 4.64], [-0.06, 4.39, 4.6], [-1.88, 7.68, 4.61], [3.79, 4.4, 4.72], [1.89, 7.71, 4.66], [7.62, 4.39, 4.64], [-5.67, 5.51, 6.19], [-0.04, 2.24, 6.18], [-1.92, 5.51, 6.24], [3.8, 2.23, 6.19], [1.9, 5.5, 6.25], [-0.03, 8.77, 6.19], [5.68, 5.47, 6.25], [-1.98, 3.32, 7.77], [-3.75, 6.64, 7.79], [1.85, 3.36, 7.74], [-0.07, 6.6, 7.84], [5.68, 3.26, 7.76], [3.81, 6.59, 7.77], [-7.61, 6.62, 7.78], [-3.74, 4.41, 9.48], [1.87, 1.12, 9.17], [-0.06, 4.5, 9.46], [-3.11, 7.88, 10.28], [3.8, 4.33, 9.53], [1.88, 7.73, 9.17], [7.6, 4.4, 9.2], [0.04, 2.23, 10.76], [-1.9, 5.42, 12.49], [1.94, 5.46, 10.93], [-0.2, 8.72, 10.73], [5.69, 5.45, 10.92], [-5.68, 5.42, 10.76], [-1.68, 2.96, 12.4], [-4.15, 6.56, 12.37], [1.97, 3.09, 12.37], [0.18, 6.88, 12.36], [5.81, 3.41, 12.43], [3.61, 6.69, 12.45], [-7.62, 6.58, 12.34]]}, "run_times": ["search for forms and paths on the learned potential PET-MAD (188 atoms): 16,927 s on 16 vCPUs (Intel Xeon).", "r²SCAN relaxations of forms, paths and saddles in the DFT code, 18 runs (95 to 188 atoms): 181 to 3,475 s each on 8 vCPUs (AMD EPYC, AMD EPYC 9755, Intel Xeon).", "r²SCAN relaxations of forms, paths and saddles in the DFT code, in which at least one calculation stopped for want of memory, 19 runs: 591 to 4,087 s each on 8 vCPUs (AMD EPYC, AMD EPYC 9755, Intel Xeon, Intel Xeon 6975P-C).", "r²SCAN relaxations of forms, paths and saddles in the DFT code, 19 runs (188 atoms): 406 to 5,166 s each on 16 vCPUs (AMD EPYC, AMD EPYC 9755, Intel Xeon, Intel Xeon 6975P-C).", "search for forms and paths on the learned potential PET-MAD, 12 runs (95 to 188 atoms): 2 to 5,355 s each on 8 vCPUs (AMD EPYC, Intel Xeon).", "r²SCAN single point, with a search for lower electronic states, in the DFT code, 14 runs (188 atoms): 67 to 77 s each on one H100.", "PBEsol stresses of the perfect crystal, for its lattice, in the DFT code (3 atoms): 6 s on 16 vCPUs (AMD EPYC).", "PBEsol single point, with a search for lower electronic states, in the DFT code, 3 runs (188 atoms): 32 to 38 s each on one H100.", "RPBE stresses of the perfect crystal, for its lattice, in the DFT code (3 atoms): 6 s on 16 vCPUs (AMD EPYC).", "RPBE single point, with a search for lower electronic states, in the DFT code, 3 runs (188 atoms): 32 to 39 s each on one H100.", "r²SCAN single point, with a search for lower electronic states, in the DFT code (189 atoms): 75 s on one H200.", "PBEsol single point, with a search for lower electronic states, in the DFT code (189 atoms): 39 s on one H200.", "RPBE single point, with a search for lower electronic states, in the DFT code (189 atoms): 31 s on one H200.", "r²SCAN single point, with a search for lower electronic states, in the DFT code, 10 runs (95 to 96 atoms): 385 to 667 s each on 8 vCPUs (AMD EPYC).", "PBEsol single point, with a search for lower electronic states, in the DFT code, 3 runs (95 to 96 atoms): 204 to 255 s each on 8 vCPUs (AMD EPYC).", "RPBE single point, with a search for lower electronic states, in the DFT code, 3 runs (95 to 96 atoms): 216 to 290 s each on 8 vCPUs (AMD EPYC)."]}